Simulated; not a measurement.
{"series": "Adsorption of compounds of Mo on bare GaN(10-10)", "what_changes": "the ligands", "about": "These values are gathered from the members' own records, and the series may have further members that aren't given here. A pair of members is compared in the methods that have both. The methods disagree on it if two put it in opposite orders, each by more than any stated margin, and it's otherwise too close to tell if one is within that margin. Signs are counted likewise. A percentage is null where the mean size is within the margin. Agreement between methods doesn't show that they're right.", "quantities": [{"quantity": "adsorption energy, in eV", "methods_and_checks": ["Plane-wave PAW DFT, with one adsorbate in a periodic slab's cell. A learned potential proposed the poses, r²SCAN+rVV10 relaxed the best, and the other functionals took its lowest structure, which they relaxed again on metals and left as it was elsewhere, so another form may be lower in them. Each value is for the lowest structure found in which the adsorbate stays whole, counted from the clean slab and the free adsorbate, and is negative for binding. A member that reacted in every start, or in effect in its lowest structure, is missing. Reactions weren't searched for and no barrier was calculated, so a member with no remark on a lower product may be only metastable too. Members can also differ in their cell, as each one's coverage shows, and unlike surfaces in their slab's thickness and in how fully they're ended."], "members": [{"member": "MoO2Cl2", "note": "1.0 per nm²; Mo bonded to the surface's N at 1.95 Å, with 1 Mo–Cl bond much stretched; the search also met a lower product of a reaction, at -3.60 eV in r²SCAN+rVV10; its class is unchecked against measurements; its own record has a doubt", "r²SCAN+rVV10": -3.07, "rev-vdW-DF2": -2.6, "RPBE-D3": -2.7, "HSE06-D3": -3.33, "ωB97M-V": -3.06}, {"member": "MoCl5", "note": "1.0 per nm²; Mo bonded to the surface's N at 2.24 Å, with 1 Mo–Cl bond much stretched; the search also met a lower product of a reaction, at -5.01 eV in r²SCAN+rVV10; its class is unchecked against measurements; its own record has a doubt", "r²SCAN+rVV10": -4.64, "rev-vdW-DF2": -3.68, "RPBE-D3": -3.84, "HSE06-D3": -5.09, "ωB97M-V": -5.1}, {"member": "MoF6", "note": "1.0 per nm²; Mo bonded to the surface's N at 1.88 Å; its class is unchecked against measurements", "r²SCAN+rVV10": -2.93, "rev-vdW-DF2": -2.3, "RPBE-D3": -2.11, "HSE06-D3": -2.81, "ωB97M-V": -2.92}, {"member": "Mo(CO)6", "note": "1.0 per nm²; C bonded to the surface's N at 1.38 Å; its class is unchecked against measurements", "r²SCAN+rVV10": -2.19, "rev-vdW-DF2": -1.77, "RPBE-D3": -1.44, "HSE06-D3": -2.25, "ωB97M-V": -2.15}], "agreement": {"margin": 0.05, "all methods": {"on_each_member's_sign": {"agree": 4, "disagree": 0}, "on_each_pair's_order": {"agree": 6, "disagree": 0}}, "rev-vdW-DF2 against r²SCAN+rVV10": {"on_each_member's_sign": {"agree": 4, "disagree": 0}, "on_each_pair's_order": {"agree": 6, "disagree": 0}, "mean_difference": 0.62, "mean_absolute_difference_as_percent_of_the_mean_size": 19.3, "mean_absolute_difference_in_changes_between_members_as_percent_of_their_mean_size": 23.8}, "RPBE-D3 against r²SCAN+rVV10": {"on_each_member's_sign": {"agree": 4, "disagree": 0}, "on_each_pair's_order": {"agree": 6, "disagree": 0}, "mean_difference": 0.685, "mean_absolute_difference_as_percent_of_the_mean_size": 21.4, "mean_absolute_difference_in_changes_between_members_as_percent_of_their_mean_size": 18.7}, "HSE06-D3 against r²SCAN+rVV10": {"on_each_member's_sign": {"agree": 4, "disagree": 0}, "on_each_pair's_order": {"agree": 6, "disagree": 0}, "mean_difference": -0.163, "mean_absolute_difference_as_percent_of_the_mean_size": 6.9, "mean_absolute_difference_in_changes_between_members_as_percent_of_their_mean_size": 25.5}, "ωB97M-V against r²SCAN+rVV10": {"on_each_member's_sign": {"agree": 4, "disagree": 0}, "on_each_pair's_order": {"agree": 6, "disagree": 0}, "mean_difference": -0.1, "mean_absolute_difference_as_percent_of_the_mean_size": 4.1, "mean_absolute_difference_in_changes_between_members_as_percent_of_their_mean_size": 20.0}}}]}